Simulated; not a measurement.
{"series": "Single impacts of Ar on bare W(110), along the normal, aimed at a point 0.1 Å from the middle of the widest gap between the top atoms", "what_changes": "the impact's energy", "about": "These values are gathered from the members' own records, and the series may have further members that aren't given here. A pair of members is compared in the methods that have both. The methods disagree on it if two put it in opposite orders, each by more than any stated margin, and it's otherwise too close to tell if one is within that margin. Signs are counted likewise. A percentage is null where the mean size is within the margin. Agreement between methods doesn't show that they're right.", "quantities": [{"quantity": "the share of its energy that the projectile takes away, in %", "methods_and_checks": ["Each value is from one trajectory of a neutral atom into a slab at rest, by Born–Oppenheimer dynamics in VASP in the functional that is named. In r²SCAN this method passed our check against measured scattering and trapping of noble gases on Pt and W, which doesn't test damage or sputtering. The periodic cells are small, which can change what leaves and the damage. Such cells were tested against much larger ones with Ar, on a learned potential. Where either cell lost an atom off its top, both lost as many in about 70%. The counts of broken bonds differed by 28% of their mean. Bonds are judged by distance."], "members": [{"member": "15 eV", "note": "In r²SCAN: The Ar is reflected, and keeps 6.77 eV (45.1% of its energy). Nothing else leaves within 174 fs. No bond is left broken or new.", "r²SCAN": 45.1}, {"member": "25 eV", "note": "In r²SCAN: The Ar is reflected, and keeps 4.79 eV (19.2% of its energy). Nothing else leaves within 429 fs. No bond is left broken or new.", "r²SCAN": 19.2}, {"member": "35 eV", "note": "In r²SCAN: The Ar is reflected, and keeps 6.35 eV (18.1% of its energy). Nothing else leaves within 703 fs. No bond is left broken or new. Its own record lists a doubt.", "r²SCAN": 18.1}, {"member": "50 eV", "note": "In r²SCAN: The Ar is reflected, and keeps 9.25 eV (18.5% of its energy). Nothing else leaves within 633 fs. No bond is left broken or new.", "r²SCAN": 18.5}, {"member": "75 eV", "note": "In r²SCAN: The Ar is reflected, and keeps 4.51 eV (6.0% of its energy). Nothing else leaves within 705 fs. Its own record lists a doubt.", "r²SCAN": 6.0}]}, {"quantity": "the projectile's greatest depth beneath the host's highest atom, in Å", "methods_and_checks": ["Each value is from one trajectory of a neutral atom into a slab at rest, by Born–Oppenheimer dynamics in VASP in the functional that is named. In r²SCAN this method passed our check against measured scattering and trapping of noble gases on Pt and W, which doesn't test damage or sputtering."], "members": [{"member": "15 eV", "r²SCAN": -0.78}, {"member": "25 eV", "r²SCAN": -0.32}, {"member": "35 eV", "note": "Its own record lists a doubt.", "r²SCAN": 0.51}, {"member": "50 eV", "r²SCAN": 0.86}, {"member": "75 eV", "note": "Its own record lists a doubt.", "r²SCAN": 1.79}]}, {"quantity": "the greatest kinetic energy of any of the slab's atoms, in eV", "methods_and_checks": ["Each value is from one trajectory of a neutral atom into a slab at rest, by Born–Oppenheimer dynamics in VASP in the functional that is named. In r²SCAN this method passed our check against measured scattering and trapping of noble gases on Pt and W, which doesn't test damage or sputtering."], "members": [{"member": "15 eV", "r²SCAN": 2.09}, {"member": "25 eV", "r²SCAN": 5.63}, {"member": "35 eV", "note": "Its own record lists a doubt.", "r²SCAN": 6.7}, {"member": "50 eV", "r²SCAN": 13.71}, {"member": "75 eV", "note": "Its own record lists a doubt.", "r²SCAN": 26.19}]}, {"quantity": "the potential energy at the step with the greatest force on the projectile, in eV", "methods_and_checks": ["Single points in VASP on structures from one r²SCAN trajectory for each member, counted from the slab at rest and the projectile far away. All the methods share those structures, and what an impact leaves is partly chance, so their agreement doesn't make a jump between members a trend. No such energy has been checked against a measurement."], "members": [{"member": "15 eV", "r²SCAN": 12.2, "r²SCAN+rVV10": 11.96, "PBEsol": 11.15, "RPBE": 13.13}, {"member": "25 eV", "r²SCAN": 15.31, "r²SCAN+rVV10": 15.08, "PBEsol": 14.15, "RPBE": 16.25}, {"member": "35 eV", "note": "Its own record lists a doubt.", "r²SCAN": 16.16, "r²SCAN+rVV10": 15.93, "PBEsol": 14.98, "RPBE": 17.09}, {"member": "50 eV", "r²SCAN": 32.6, "r²SCAN+rVV10": 32.32, "PBEsol": 30.95, "RPBE": 33.81}, {"member": "75 eV", "note": "Its own record lists a doubt.", "r²SCAN": 51.53, "r²SCAN+rVV10": 51.26, "PBEsol": 49.79, "RPBE": 52.77}], "agreement": {"margin": 0.2, "all methods": {"on_each_member's_sign": {"agree": 5, "disagree": 0}, "on_each_pair's_order": {"agree": 10, "disagree": 0}}, "r²SCAN+rVV10 against r²SCAN": {"on_each_member's_sign": {"agree": 5, "disagree": 0}, "on_each_pair's_order": {"agree": 10, "disagree": 0}, "mean_difference": -0.25, "mean_absolute_difference_as_percent_of_the_mean_size": 1.0, "mean_absolute_difference_in_changes_between_members_as_percent_of_their_mean_size": 0.1}, "PBEsol against r²SCAN": {"on_each_member's_sign": {"agree": 5, "disagree": 0}, "on_each_pair's_order": {"agree": 10, "disagree": 0}, "mean_difference": -1.36, "mean_absolute_difference_as_percent_of_the_mean_size": 5.3, "mean_absolute_difference_in_changes_between_members_as_percent_of_their_mean_size": 1.9}, "RPBE against r²SCAN": {"on_each_member's_sign": {"agree": 5, "disagree": 0}, "on_each_pair's_order": {"agree": 10, "disagree": 0}, "mean_difference": 1.05, "mean_absolute_difference_as_percent_of_the_mean_size": 4.1, "mean_absolute_difference_in_changes_between_members_as_percent_of_their_mean_size": 0.9}}}]}